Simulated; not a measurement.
{"reaction": "WBr5 + SiH(CH3)3 → WHBr4 + SiBr(CH3)3", "what": "Exchange of ligands in the gas: Br on W changes places with H on the Si of SiH(CH3)3.", "about": "One reaction of two uncharged molecules in the gas. The first is a precursor for atomic layer or chemical vapour deposition, a fragment of one or the product of its earlier exchanges, and the other a co-reactant, etchant, by-product or radical that it may meet. Such reactions run where doses overlap, and are only analogues of those on a surface. The reaction was listed by rule, so the same pair may react faster in another way, and its molecules may never have been made. Each is taken as a monomer, though some, such as BH3 and many of Al's, dimerise. Formulas show which atoms are joined, and no multiple bonds.", "method": {"program": "PySCF 2.15.1, in Gaussian basis sets with density fitting. Elements beyond Kr have scalar-relativistic core potentials, and lighter ones no relativity.", "search": "The learned potential OrbMol-v2 searched each molecule's shapes, conformers and spins. It sought the path from random guesses with the bonds half made, and by drawing the free molecules together, and followed each saddle down on both sides. Isomers of one complex are taken to interconvert freely.", "structures": "The lowest few forms of each molecule and the lowest path's saddles were relaxed in ωB97X-D3(BJ), in def2-TZVP with def2-SVP on C and H. So were that path's intermediates, and the reactants' complex and the deepest one where the potential binds them by over 34 kJ/mol, in one whole spin. That functional also gave the harmonic vibrations (by finite differences), the dipoles, the Mayer bond orders and the Hirshfeld charges, whose free atoms are spherical, spin-restricted Hartree–Fock ones.", "energies": "Single points on those structures in def2-TZVPD, with no counterpoise correction. ωB97M-V is the main method, and each molecule has the spin that is lowest in it. Open shells are unrestricted, and so is a singlet saddle, pair's complex or molecule with a partly filled d shell, where ωB97X-D3(BJ) finds that lower. Those states were tested for stability only in that functional, from which the others start. The d⁰ molecules of Cr, Ru and Os were tested too, unless a doubt says otherwise, but are taken as open shells only where all four functionals prefer that by 8 kJ/mol or more, since exact exchange favours it. Other singlet molecules are restricted and untested. r²SCAN has no exact exchange, and usually puts barriers too low. Spin–orbit coupling is left out, but for the levels of free O, OH and halogen atoms, which are from separate first-order PBE0 runs in our DFT code.", "CCSD(T)": "On restricted Hartree–Fock orbitals with a frozen core, in def2-TZVPP, plus MP2's change on going to def2-QZVPP. It isn't extrapolated to a complete basis. Transition metals' outer s and p shells, and the d shells of Ga to Br and In to I, are correlated in these valence bases with no counterpoise correction, which overbinds their saddles and complexes (by up to 26 kJ/mol, or 39%, in a few tests in MP2).", "thermal_terms": "Ideal gases at 1 bar, of rigid rotors with unscaled harmonic vibrations, each in one conformer. The entropy of modes under about 100 cm⁻¹ is damped by Grimme's formula. All the methods share these terms.", "rates": "Transition-state theory from the free reactants over each saddle, with Eckart's tunnelling. That is in series with their meeting, as hard spheres 5 Å across, and with the products' parting, by detailed balance with such a meeting (or for a single product, with its falling apart at kT/h). They're forward rates, in the limit of high pressure, with any complex in a steady state. An error of 10 kJ/mol changes one eightfold at 300 °C. The shared entropies' error can be tenfold too, and isn't in the spread."}, "known_errors": ["Against measurements on small molecules, ωB97M-V missed three of our five marks. Its reaction enthalpies are off by 7 kJ/mol on average (8%) in 27 cases with no transition metal, which passed, and by 20 (24%) in 14 with one, which missed. Its 16 rates of abstraction are off threefold on average, which passed. Its 12 other rates are off twentyfold, and their changes between like cases by 106%, which missed. The worst are its only two of transition metals: Ti(NMe2)4 with NH3 is ten million times too slow, for no known reason, and Fe(CO)4 with H2, which changes spin, 20,000 times too fast. Its 20 activation energies are off by 7 kJ/mol (42%), which missed. In that order CCSD(T), which lacks that Ti case, is off by 6%, 16%, elevenfold, eightfold and 21%. Four more cases have no calculated rate. Nearly all the rates are of silanes and germanes, and none is of Mo, W, Ru, Rh or Ir, nor of an exchange between centres, a silylation, an addition to an oxo or a transfer of O.", "In 47 random cases with a rate, most of them small, a separate search from other random starts gave one over ten times higher in 1 (2%), by 300,000 times, and over ten times lower in 2.", "DFT refines only the potential's lowest saddle for a stage, unless that fails. "], "molecules": {"WBr5": {"spin": "doublet", "reacting_bonds": ["W–Br 2.39 Å, order 1.20"], "charges_e": ["W +0.39"], "dipole_D": 1.19, "symmetry_number": 2}, "SiH(CH3)3": {"spin": "singlet", "reacting_bonds": ["Si–H 1.49 Å, order 0.94"], "charges_e": ["Si +0.36"], "dipole_D": 0.64, "symmetry_number": 3}, "WHBr4": {"spin": "doublet", "reacting_bonds": ["W–H 1.67 Å, order 0.91"], "charges_e": ["W +0.38"], "dipole_D": 0.37, "symmetry_number": 2}, "SiBr(CH3)3": {"spin": "singlet", "reacting_bonds": ["Si–Br 2.24 Å, order 1.06"], "charges_e": ["Si +0.37"], "dipole_D": 2.55, "symmetry_number": 3}}, "reaction_enthalpy_at_298_K_kJ_mol": {"ωB97M-V": -42.4, "PW6B95-D3(BJ)": -26.9, "PBE0-D3(BJ)": -34.5, "r²SCAN-D4": -30.7, "CCSD(T)": -30.8, "range": "15.5 kJ/mol, 47% of their mean size", "signs": "agree"}, "of_which_zero_point_kJ_mol": 1.1, "reaction_entropy_at_298_K_J_mol_K": 9.2, "ωB97M-V_reaction_free_energy_at_1_bar_kJ_mol": {"100 °C": -45.7, "200 °C": -46.5, "300 °C": -47.2, "400 °C": -47.9}, "paths": [{"whole_spin": "doublet", "tries": 128, "path": "The lowest found. A lower one may exist.", "stages": [{"saddle_between": "the reactants' complex and the products' complex, by descents in DFT", "imaginary_mode_cm-1": "132i", "enthalpy_over_the_free_reactants_at_298_K_kJ_mol": {"ωB97M-V": 12.0, "PW6B95-D3(BJ)": 11.9, "PBE0-D3(BJ)": 9.3, "r²SCAN-D4": 24.6, "range": "15.3 kJ/mol, 106% of their mean size", "signs": "agree"}, "of_which_zero_point_kJ_mol": 4.3, "entropy_at_298_K_J_mol_K": -184.2, "parting": ["W–Br 2.61 Å, order 0.62", "Si–H 1.80 Å, order 0.26"], "forming": ["W–H 1.73 Å, order 0.60", "Si–Br 2.60 Å, order 0.53"], "other_bonds_between_the_two": ["W–Si 3.30 Å, order 0.14"], "charge_on_the_first_reactants_atoms_e": -0.13, "spin_on_them": 1.0, "structure_Å": "W 0.00 0.00 0.00; Br 0.12 -1.71 -1.98; Br 2.28 -0.67 0.61; Br 0.39 1.61 -1.71; Br -2.43 -0.16 -0.02; Br -0.15 1.13 2.11; C 1.52 -4.19 -0.63; H 1.70 -5.11 -0.04; H 2.42 -3.56 -0.57; H 1.36 -4.47 -1.68; Si 0.05 -3.30 0.07; H -0.31 -1.61 0.56; C -1.63 -3.92 -0.40; H -1.67 -4.23 -1.45; H -1.88 -4.78 0.24; H -2.39 -3.14 -0.24; C 0.23 -3.38 1.94; H 0.30 -4.44 2.22; H -0.64 -2.94 2.45; H 1.14 -2.87 2.29"}], "lowest_complexes_found": [{"what": "the products' complex", "enthalpy_over_the_free_reactants_at_298_K_kJ_mol": {"ωB97M-V": -75.1, "PW6B95-D3(BJ)": -63.4, "PBE0-D3(BJ)": -68.1, "r²SCAN-D4": -52.3, "range": "22.8 kJ/mol, 35% of their mean size", "signs": "agree"}, "entropy_at_298_K_J_mol_K": -172.2, "parting": ["W–Br 2.77 Å, order 0.41", "Si–H 2.85 Å, order 0.00"], "forming": ["W–H 1.68 Å, order 0.89", "Si–Br 2.29 Å, order 0.90"], "charge_on_the_first_reactants_atoms_e": -0.17, "spin_on_them": 1.01}, {"what": "the reactants' complex", "enthalpy_over_the_free_reactants_at_298_K_kJ_mol": {"ωB97M-V": -49.8, "PW6B95-D3(BJ)": -54.8, "PBE0-D3(BJ)": -55.0, "r²SCAN-D4": -45.5, "range": "9.5 kJ/mol, 19% of their mean size", "signs": "agree"}, "entropy_at_298_K_J_mol_K": -167.7, "parting": ["W–Br 2.45 Å, order 1.08", "Si–H 1.53 Å, order 0.54"], "forming": ["W–H 1.90 Å, order 0.30", "Si–Br 3.64 Å, order 0.00"], "charge_on_the_first_reactants_atoms_e": -0.14, "spin_on_them": 1.0}]}], "rates": {"°C": [100, 200, 300, 400], "log10_rate_constant_cm3_per_molecule_and_s": {"ωB97M-V": [-17.8, -17.4, -17.0, -16.8], "PW6B95-D3(BJ)": [-17.8, -17.3, -17.0, -16.8], "PBE0-D3(BJ)": [-17.4, -17.1, -16.8, -16.6], "r²SCAN-D4": [-19.6, -18.7, -18.2, -17.8], "range": [2.2, 1.6, 1.4, 1.2]}, "ωB97M-V_log10_chance_per_collision": [-8.2, -7.8, -7.6, -7.4], "ωB97M-V_limited_at_300_°C_by": "a saddle", "ωB97M-V_tunnelling_factor_at_the_highest_saddle": [1.0, 1.0, 1.0, 1.0]}, "doubts": ["An open 5d shell has strong spin–orbit coupling, which is left out, and can move these energies by tens of kJ/mol."], "run_times": ["search over shapes, conformers and spins, with the learned potential OrbMol-v2, 4 runs (6 to 14 atoms): 16 to 24 s each on 4 vCPUs (AMD EPYC, Intel Xeon).", "ωB97X-D3(BJ) relaxations and vibrations, and single points in four functionals, in PySCF, 2 runs (6 atoms): 2,672 to 6,955 s each on 16 vCPUs (AMD EPYC, Intel Xeon).", "ωB97X-D3(BJ) relaxations and vibrations, and single points in four functionals, in PySCF (14 atoms): 213 s on 4 vCPUs (AMD EPYC).", "ωB97X-D3(BJ) relaxations and vibrations, and single points in four functionals, in PySCF (14 atoms): 256 s on 8 vCPUs (AMD EPYC).", "search for a reaction's path, with the learned potential OrbMol-v2, 2 runs (20 atoms): 824 to 1,139 s each on 16 vCPUs (AMD EPYC).", "ωB97X-D3(BJ) saddle search and vibrations, and single points in four functionals, in PySCF (20 atoms): 26,972 s on 16 vCPUs (AMD EPYC).", "ωB97X-D3(BJ) relaxation of a complex, its vibrations, and single points in four functionals, in PySCF, 2 runs (20 atoms): 12,803 to 14,919 s each on 16 vCPUs (AMD EPYC).", "CCSD(T) in a triple-zeta basis, and MP2 in that and a quadruple-zeta one, in PySCF, 2 runs (6 atoms): 5,415 to 10,660 s each on 32 vCPUs (AMD EPYC, Intel Xeon).", "CCSD(T) in a triple-zeta basis, and MP2 in that and a quadruple-zeta one, in PySCF (14 atoms): 525 s on 8 vCPUs (Intel Xeon).", "CCSD(T) in a triple-zeta basis, and MP2 in that and a quadruple-zeta one, in PySCF (14 atoms): 935 s on 16 vCPUs (AMD EPYC)."]}